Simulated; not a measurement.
{"series": "Ordered monolayers: R = benzyl; α-cristobalite SiO₂(101) with 4.9 single silanols per nm²; 2.45 molecules per nm²", "what_changes": "the head", "about": "These values are gathered from the members' own records, and the series may have further members that aren't given here. A pair of members is compared in the methods that have both. The methods disagree on it if two put it in opposite orders, each by more than any stated margin, and it's otherwise too close to tell if one is within that margin. Signs are counted likewise. A percentage is null where the mean size is within the margin. Agreement between methods doesn't show that they're right.", "quantities": [{"quantity": "the energy of the equation, per molecule, in eV", "methods_and_checks": ["Plane-wave PAW DFT in VASP 6.6.1, at 0 K with no vibrations. rev-vdW-DF2 relaxed the structures, and r²SCAN+rVV10, optB88-vdW and BEEF-vdW are single points on those. These calculations missed our marks against measured monolayers, as their changes of work function are off by 69 to 87%, mostly too negative, and their energies are unchecked. A second, harder search of 55 random layers found a packing over 0.1 eV lower for 3 of them, by up to 0.3 eV (16%). It moved their changes of work function, which depend strongly on the packing, by about 0.14 eV (12%) on average, and by up to 1.6 eV."], "members": [{"member": "O–H* + R–Si(OH)₃ → O–Si(OH)₂R* + H₂O", "rev-vdW-DF2": -1.11, "r²SCAN+rVV10": -1.13, "optB88-vdW": -1.35, "BEEF-vdW": -0.96}, {"member": "O–H* + R–SiMe₂(NMe₂) → O–SiMe₂R* + HNMe₂", "rev-vdW-DF2": -1.09, "r²SCAN+rVV10": -1.17, "optB88-vdW": -1.36, "BEEF-vdW": -1.14}], "agreement": {"margin": 0.1, "all methods": {"on_each_member's_sign": {"agree": 2, "disagree": 0}, "on_each_pair's_order": {"agree": 0, "disagree": 0, "too_close_to_tell": 1}}, "r²SCAN+rVV10 against rev-vdW-DF2": {"on_each_member's_sign": {"agree": 2, "disagree": 0}, "on_each_pair's_order": {"agree": 0, "disagree": 0, "too_close_to_tell": 1}, "mean_difference": -0.05, "mean_absolute_difference_as_percent_of_the_mean_size": 4.5, "mean_absolute_difference_in_changes_between_members_as_percent_of_their_mean_size": null}, "optB88-vdW against rev-vdW-DF2": {"on_each_member's_sign": {"agree": 2, "disagree": 0}, "on_each_pair's_order": {"agree": 0, "disagree": 0, "too_close_to_tell": 1}, "mean_difference": -0.255, "mean_absolute_difference_as_percent_of_the_mean_size": 23.2, "mean_absolute_difference_in_changes_between_members_as_percent_of_their_mean_size": null}, "BEEF-vdW against rev-vdW-DF2": {"on_each_member's_sign": {"agree": 2, "disagree": 0}, "on_each_pair's_order": {"agree": 0, "disagree": 0, "too_close_to_tell": 1}, "mean_difference": 0.05, "mean_absolute_difference_as_percent_of_the_mean_size": 9.1, "mean_absolute_difference_in_changes_between_members_as_percent_of_their_mean_size": null}}}, {"quantity": "the change of work function, in eV", "methods_and_checks": ["Plane-wave PAW DFT in VASP 6.6.1, at 0 K with no vibrations. rev-vdW-DF2 relaxed the structures, and r²SCAN+rVV10, optB88-vdW and BEEF-vdW are single points on those. These calculations missed our marks against measured monolayers, as their changes of work function are off by 69 to 87%, mostly too negative, and their energies are unchecked. A second, harder search of 55 random layers found a packing over 0.1 eV lower for 3 of them, by up to 0.3 eV (16%). It moved their changes of work function, which depend strongly on the packing, by about 0.14 eV (12%) on average, and by up to 1.6 eV."], "members": [{"member": "O–H* + R–Si(OH)₃ → O–Si(OH)₂R* + H₂O", "rev-vdW-DF2": -1.14, "r²SCAN+rVV10": -1.13, "optB88-vdW": -1.14, "BEEF-vdW": -1.13}, {"member": "O–H* + R–SiMe₂(NMe₂) → O–SiMe₂R* + HNMe₂", "rev-vdW-DF2": -0.65, "r²SCAN+rVV10": -0.63, "optB88-vdW": -0.65, "BEEF-vdW": -0.64}], "agreement": {"margin": 0.3, "all methods": {"on_each_member's_sign": {"agree": 2, "disagree": 0}, "on_each_pair's_order": {"agree": 1, "disagree": 0}}, "r²SCAN+rVV10 against rev-vdW-DF2": {"on_each_member's_sign": {"agree": 2, "disagree": 0}, "on_each_pair's_order": {"agree": 1, "disagree": 0}, "mean_difference": 0.015, "mean_absolute_difference_as_percent_of_the_mean_size": 1.7, "mean_absolute_difference_in_changes_between_members_as_percent_of_their_mean_size": 2.0}, "optB88-vdW against rev-vdW-DF2": {"on_each_member's_sign": {"agree": 2, "disagree": 0}, "on_each_pair's_order": {"agree": 1, "disagree": 0}, "mean_difference": 0.0, "mean_absolute_difference_as_percent_of_the_mean_size": 0.0, "mean_absolute_difference_in_changes_between_members_as_percent_of_their_mean_size": 0.0}, "BEEF-vdW against rev-vdW-DF2": {"on_each_member's_sign": {"agree": 2, "disagree": 0}, "on_each_pair's_order": {"agree": 1, "disagree": 0}, "mean_difference": 0.01, "mean_absolute_difference_as_percent_of_the_mean_size": 1.1, "mean_absolute_difference_in_changes_between_members_as_percent_of_their_mean_size": 0.0}}}]}